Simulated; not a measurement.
{"material": "Cmcm CaPtO₃(011) on Pnnm PtO₂(110)", "family": "junctions of semiconductors and insulators", "design": {"substrate": "PtO2", "film": "CaPtO3", "fit": 1}, "method": "One abrupt interface between two stoichiometric slabs in vacuum, at 0 K, with the film strained to the substrate. Indices are on the axes of each space group's standard setting. Each crystal was relaxed beforehand in r²SCAN+rVV10 in VASP. The learned potential PET-MAD ranked its faces and endings, and with D3 chose the arrangement, and but for magnetic metals and some other magnets set the film's thinning and inner displacements and each slab's far face, which DFT holds as they are. r²SCAN+rVV10 in our DFT code (PAW, 480 eV, dipole correction) relaxed up to 6 Å on each side of the interface, and the same atoms of each slab alone, for up to three pairs of endings. The values are those of the pair with the highest work of separation less the cost of its two cuts, which is the potential's less what the bare slabs gain in DFT. Band edges are those of the unstrained bulk crystals in HSE06, plus any spin–orbit shift from r²SCAN in VASP, lined up by the atoms' potentials in each slab's middle, and followed to the interface along any field there.", "check_against_measurements": {"summary": "The valence offsets were compared with published measurements on 103 pairs, whatever face was measured, and the conduction offsets on 40, many of them derived from measured gaps. They were 0.91 and 0.93 eV off (root mean square). Half of the valence offsets were within 0.38 eV, but 19 missed by over 1 eV, and the worst by 3.9 eV. Sorted afterwards, those with a face that is said to be made neutral by a partly filled plane, or with a warning of a field, did no better than predicting no change, and those with a gap of over 6 eV were about 1.2 eV off. The work and the dipole are unchecked. About a fifth of the library was added after this comparison: most of its magnets, ordered alloys and semimetals, every crystal of over 24 atoms, and those with Pr, Nd or a noble gas.", "properties": {"valence offset": {"bar": "missed, with a mean error in a change of 0.92 eV, against a bar of 0.35 and 1.76 for predicting no change", "least_change_taken_as_resolved": "0.95 eV"}, "conduction offset": {"bar": "missed, with a mean error in a change of 0.70 eV, against a bar of 0.35 and 1.42 for predicting no change", "least_change_taken_as_resolved": "0.95 eV"}}}, "known_limit": "Our DFT code often warns that a k-mesh, which is shifted off Γ, lacks the crystal's symmetry. For 107 bulk crystals with that warning, the HSE06 gaps were within 0.1 eV of VASP's. Its effect on the slabs is untested.", "warnings": ["Nothing tests how far the two crystals would react in time, or whether this interface could be grown. Other faces, endings or oxygen contents can give very different values."], "caution": "Some of these results are doubtful; see the notes after them.", "substrate": {"formula": "PtO2", "space_group": "Pnnm", "lattice_lengths_A": [4.501, 4.525, 3.154], "face": "(110)", "cells_in_the_ending": 1, "outer_planes_before_relaxing": "O, O at 0.9 Å, Pt₂ at 1.2 Å, O at 1.5 Å", "on_the_relaxed_bare_face": "each element's outermost atom lies at a depth of 0.0 Å for O and 1.2 Å for Pt", "hse06_gap_eV": 2.11, "r2scan_rvv10_gap_without_spin_orbit_coupling_eV": 0.87, "spin_orbit_coupling_included": true, "bare_ionisation_energy_eV": 8.43, "bare_electron_affinity_eV": 6.32}, "film": {"formula": "CaPtO3", "space_group": "Cmcm", "lattice_lengths_A": [3.142, 9.849, 7.357], "face": "(011)", "cells_in_the_ending": 1, "outer_planes_before_relaxing": "O₂, O at 0.6 Å, Ca₂Pt₂ at 1.0 Å, O at 1.5 Å", "on_the_relaxed_bare_face": "each element's outermost atom lies at a depth of 0.0 Å for O, 0.8 Å for Ca and 0.9 Å for Pt", "note": "The lattice lengths are the unstrained crystal's, and the bare levels the strained film's.", "hse06_gap_eV": 3.11, "r2scan_rvv10_gap_without_spin_orbit_coupling_eV": 1.64, "spin_orbit_coupling_included": true, "bare_ionisation_energy_eV": 6.99, "bare_electron_affinity_eV": 3.89}, "fit": "1 cell of CaPtO₃(011) on 2 of PtO₂(110), with [100] along [001], in 40.3 Å² and 164 atoms; the film is strained by +3.8% and +0.4% in the plane and −1.5% along its normal", "values": {"valence_offset_eV": 0.02, "conduction_offset_eV": 1.02, "work_of_separation_J_per_m2": 2.14, "shortest_distance_across_A": 2.06, "interface_dipole_eV": -1.42, "alignment": "between types I and II, as the two valence edges are nearly level"}, "standard_errors": {"valence_offset_eV": 0.08, "conduction_offset_eV": 0.08, "interface_dipole_eV": 0.08}, "definitions": {"valence_offset_eV": "The film's valence edge less the substrate's.", "conduction_offset_eV": "The film's conduction edge less the substrate's.", "work_of_separation_J_per_m2": "The energy to part the interface into two relaxed slabs, with the film still strained.", "shortest_distance_across_A": "The shortest distance between an atom of the substrate and one of the film.", "interface_dipole_eV": "How far joining raises the film's levels against the substrate's, from where a common vacuum level puts them.", "standard_errors": "Rough allowances for tied endings, a field in a slab, charge in r²SCAN's bands or a semimetal's gap on the k-mesh. They aren't statistical, and leave out the method's own error."}, "search": ["the learned potential PET-MAD, with D3's dispersion, relaxed 32 placings, and has a work of separation of 2.00 J/m² for this one", "PtO₂ ends, before relaxing and in one cell of its face, in O, O at 0.9 Å, Pt₂ at 1.2 Å, O at 1.5 Å", "CaPtO₃ ends, before relaxing and in one cell of its face, in O₂, O at 0.6 Å, Ca₂Pt₂ at 1.0 Å, O at 1.5 Å"], "other_endings": [], "bonding": "shortest distance across 2.06 Å (O–Pt, the film's atom first); contacts within 1.17 times their covalent radii and 0.7 Å of both atoms' shortest: O–Pt 2.5 per nm² at 2.06 Å, Ca–O 5.0 per nm² at 2.18–2.22 Å, Pt–Pt 2.5 per nm² at 2.68 Å", "structure": {"cell_A": [[3.154, 0.0, 0.0], [0.0, 12.765, 0.0], [0.0, 0.0, 60.48]], "symbols": "O O Pt Pt O O O O Pt Pt O O O O Pt Pt O O O O Pt Pt O O O O Pt Pt O O O O Pt Pt O O O O Pt Pt O O O O Pt Pt O O O O Pt Pt O O O O Pt Pt O O O O Pt Pt O O O O Pt Pt O O O O Pt Pt O O O O Pt Pt O O O O O Ca Pt Pt Ca O O O O O O Ca Pt Pt Ca O O O O O O Ca Pt Pt Ca O O O O O O Ca Pt Pt Ca O O O O O O Ca Pt Pt Ca O O O O O O Ca Pt Pt Ca O O O O O O Ca Pt Pt Ca O O O O O O Ca Pt Pt Ca O O O", "substrate_atoms": 84, "positions_from_the_learned_potential_A": [[3.15, 3.17, 7.86], [1.58, 5.24, 8.78], [3.15, 6.45, 9.05], [1.57, 3.27, 9.05], [1.57, 1.29, 9.06], [3.15, 3.43, 10.31], [0.0, 6.04, 11.05], [1.58, 1.91, 11.94], [3.15, 3.13, 12.26], [1.58, 6.32, 12.27], [1.58, 4.34, 12.57], [0.0, 0.24, 13.48], [0.0, 2.8, 14.25], [1.58, 5.1, 15.14], [0.0, 6.32, 15.46], [1.58, 3.12, 15.46], [1.58, 1.15, 15.78], [0.0, 3.45, 16.67], [0.0, 6.01, 17.44], [1.58, 1.93, 18.33], [0.0, 3.14, 18.65], [1.58, 6.33, 18.65], [1.58, 4.35, 18.97], [0.0, 0.28, 19.86], [0.0, 2.83, 20.63], [1.58, 5.14, 21.52], [0.0, 6.35, 21.84], [1.58, 3.16, 21.84], [1.58, 1.18, 22.16], [0.0, 3.48, 23.05], [0.0, 6.04, 23.82], [1.58, 1.9, 24.74], [3.15, 3.12, 25.01], [1.58, 6.31, 25.04], [1.58, 4.33, 25.32], [3.15, 0.1, 26.28], [3.15, 2.73, 26.95], [1.58, 4.99, 27.94], [3.15, 12.62, 28.5], [1.58, 3.01, 28.17], [1.57, 1.08, 28.71], [3.15, 3.17, 29.37], [3.15, 9.55, 7.86], [1.58, 11.62, 8.78], [3.15, 0.07, 9.05], [1.57, 9.65, 9.05], [1.57, 7.67, 9.06], [3.15, 9.81, 10.31], [0.0, 12.42, 11.05], [1.58, 8.29, 11.94], [3.15, 9.51, 12.26], [1.58, 12.7, 12.27], [1.58, 10.72, 12.57], [0.0, 6.62, 13.48], [0.0, 9.18, 14.25], [1.58, 11.49, 15.14], [0.0, 12.7, 15.46], [1.58, 9.51, 15.46], [1.58, 7.53, 15.78], [0.0, 9.83, 16.67], [0.0, 12.39, 17.44], [1.58, 8.31, 18.33], [0.0, 9.52, 18.65], [1.58, 12.72, 18.65], [1.58, 10.74, 18.97], [0.0, 6.66, 19.86], [0.0, 9.22, 20.63], [1.58, 11.52, 21.52], [0.0, 12.73, 21.84], [1.58, 9.54, 21.84], [1.58, 7.56, 22.16], [0.0, 9.87, 23.05], [0.0, 12.42, 23.82], [1.58, 8.29, 24.74], [3.15, 9.52, 25.01], [1.58, 12.7, 25.05], [1.58, 10.73, 25.33], [3.15, 6.56, 26.27], [3.15, 9.2, 26.93], [1.57, 11.43, 28.13], [3.15, 6.2, 28.25], [1.57, 9.45, 28.14], [1.57, 7.44, 28.37], [3.15, 9.6, 29.3], [1.57, 10.3, 52.62], [3.15, 7.75, 52.62], [3.14, 4.31, 52.21], [1.56, 12.57, 51.56], [3.15, 9.46, 51.69], [1.56, 3.14, 51.73], [1.57, 6.48, 51.78], [3.14, 1.79, 51.43], [3.14, 11.28, 50.73], [1.57, 8.65, 50.62], [3.15, 6.11, 49.83], [1.57, 3.47, 49.75], [1.57, 0.2, 49.25], [3.15, 8.46, 48.82], [1.57, 5.28, 48.82], [3.15, 11.72, 48.78], [3.15, 2.09, 48.78], [1.57, 10.5, 48.31], [1.57, 7.06, 47.86], [3.15, 4.44, 47.79], [1.57, 1.98, 46.94], [3.15, 12.14, 46.84], [3.15, 8.78, 46.38], [1.57, 4.35, 45.89], [3.15, 1.17, 45.89], [1.57, 7.55, 45.89], [1.57, 10.75, 45.9], [3.15, 6.33, 45.4], [3.15, 2.97, 44.95], [1.57, 0.36, 44.86], [3.15, 10.65, 44.03], [1.57, 8.04, 43.93], [1.57, 4.68, 43.48], [3.15, 0.25, 42.99], [1.57, 9.84, 42.99], [3.15, 3.46, 42.99], [3.15, 6.66, 43.0], [1.57, 2.24, 42.5], [1.57, 11.64, 42.05], [3.15, 9.03, 41.95], [1.57, 6.55, 41.13], [3.15, 3.95, 41.03], [3.15, 0.58, 40.58], [1.57, 8.92, 40.09], [3.15, 5.74, 40.09], [1.57, 12.13, 40.09], [1.57, 2.56, 40.1], [3.15, 10.91, 39.6], [3.15, 7.54, 39.15], [1.57, 4.94, 39.05], [3.15, 2.45, 38.23], [1.57, 12.61, 38.13], [1.57, 9.25, 37.68], [3.15, 4.83, 37.18], [1.57, 1.65, 37.19], [3.15, 8.03, 37.19], [3.15, 11.23, 37.19], [1.57, 6.81, 36.7], [1.57, 3.44, 36.25], [3.15, 0.84, 36.15], [1.57, 11.18, 35.34], [3.15, 8.53, 35.26], [3.15, 5.08, 34.78], [1.57, 0.66, 34.23], [3.15, 10.34, 34.34], [1.57, 3.87, 34.27], [1.57, 7.11, 34.33], [3.15, 2.61, 33.85], [3.15, 12.09, 33.31], [1.57, 9.5, 33.36], [3.15, 6.79, 32.59], [1.57, 4.3, 32.26], [1.57, 0.96, 31.6], [3.15, 9.39, 31.52], [1.57, 6.22, 31.43], [3.15, 12.43, 31.17], [3.14, 2.79, 31.53], [1.57, 11.21, 30.94], [1.57, 8.01, 30.82], [3.15, 5.73, 30.24]], "relaxed_positions_A": [[3.15, 3.17, 7.86], [1.58, 5.24, 8.78], [3.15, 6.45, 9.05], [1.57, 3.27, 9.05], [1.57, 1.29, 9.06], [3.15, 3.43, 10.31], [0.0, 6.04, 11.05], [1.58, 1.91, 11.94], [3.15, 3.13, 12.26], [1.58, 6.32, 12.27], [1.58, 4.34, 12.57], [0.0, 0.24, 13.48], [0.0, 2.8, 14.25], [1.58, 5.1, 15.14], [0.0, 6.32, 15.46], [1.58, 3.12, 15.46], [1.58, 1.15, 15.78], [0.0, 3.45, 16.67], [0.0, 6.01, 17.44], [1.58, 1.93, 18.33], [0.0, 3.14, 18.65], [1.58, 6.33, 18.65], [1.58, 4.35, 18.97], [0.0, 0.28, 19.86], [0.0, 2.83, 20.63], [1.58, 5.14, 21.52], [0.0, 6.35, 21.84], [1.58, 3.16, 21.84], [1.58, 1.18, 22.16], [0.0, 3.48, 23.05], [0.0, 6.04, 23.82], [1.58, 1.91, 24.73], [3.15, 3.12, 25.02], [1.58, 6.32, 25.04], [1.58, 4.34, 25.33], [3.15, 0.11, 26.27], [3.15, 2.77, 26.97], [1.58, 5.01, 27.93], [3.15, 12.64, 28.46], [1.58, 3.04, 28.17], [1.58, 1.09, 28.62], [3.15, 3.17, 29.37], [3.15, 9.55, 7.86], [1.58, 11.62, 8.78], [3.15, 0.07, 9.05], [1.57, 9.65, 9.05], [1.57, 7.67, 9.06], [3.15, 9.81, 10.31], [0.0, 12.42, 11.05], [1.58, 8.29, 11.94], [3.15, 9.51, 12.26], [1.58, 12.7, 12.27], [1.58, 10.72, 12.57], [0.0, 6.62, 13.48], [0.0, 9.18, 14.25], [1.58, 11.49, 15.14], [0.0, 12.7, 15.46], [1.58, 9.51, 15.46], [1.58, 7.53, 15.78], [0.0, 9.83, 16.67], [0.0, 12.39, 17.44], [1.58, 8.31, 18.33], [0.0, 9.52, 18.65], [1.58, 12.72, 18.65], [1.58, 10.74, 18.97], [0.0, 6.66, 19.86], [0.0, 9.22, 20.63], [1.58, 11.52, 21.52], [0.0, 12.73, 21.84], [1.58, 9.54, 21.84], [1.58, 7.56, 22.16], [0.0, 9.87, 23.05], [0.0, 12.42, 23.82], [1.58, 8.31, 24.71], [3.15, 9.52, 25.01], [1.58, 12.7, 25.05], [1.58, 10.73, 25.34], [3.15, 6.61, 26.26], [3.15, 9.23, 26.95], [1.58, 11.45, 28.14], [3.15, 6.22, 28.24], [1.58, 9.46, 28.15], [1.58, 7.46, 28.4], [3.15, 9.6, 29.32], [1.57, 10.28, 52.62], [3.15, 7.74, 52.61], [3.14, 4.29, 52.2], [1.57, 12.56, 51.56], [3.15, 9.44, 51.68], [1.56, 3.13, 51.72], [1.57, 6.46, 51.77], [3.14, 1.77, 51.42], [3.14, 11.27, 50.72], [1.57, 8.63, 50.61], [3.15, 6.09, 49.82], [1.57, 3.45, 49.75], [1.57, 0.19, 49.24], [3.15, 8.44, 48.81], [1.57, 5.27, 48.81], [3.15, 11.7, 48.77], [3.15, 2.07, 48.77], [1.57, 10.48, 48.3], [1.57, 7.04, 47.85], [3.15, 4.43, 47.78], [1.57, 1.96, 46.93], [3.15, 12.12, 46.83], [3.15, 8.76, 46.38], [1.57, 4.33, 45.88], [3.15, 1.15, 45.89], [1.57, 7.54, 45.89], [1.57, 10.74, 45.89], [3.15, 6.32, 45.4], [3.15, 2.95, 44.94], [1.57, 0.35, 44.85], [3.15, 10.63, 44.03], [1.57, 8.03, 43.93], [1.57, 4.66, 43.47], [3.15, 0.24, 42.98], [1.57, 9.82, 42.98], [3.15, 3.44, 42.98], [3.15, 6.64, 42.99], [1.57, 2.22, 42.49], [1.57, 11.62, 42.04], [3.15, 9.02, 41.95], [1.57, 6.53, 41.12], [3.15, 3.93, 41.02], [3.15, 0.57, 40.57], [1.57, 8.91, 40.08], [3.15, 5.73, 40.08], [1.57, 12.11, 40.08], [1.57, 2.54, 40.09], [3.15, 10.89, 39.59], [3.15, 7.52, 39.14], [1.57, 4.92, 39.04], [3.15, 2.44, 38.22], [1.57, 12.6, 38.12], [1.57, 9.23, 37.67], [3.15, 4.81, 37.18], [1.57, 1.63, 37.18], [3.15, 8.01, 37.18], [3.15, 11.21, 37.19], [1.57, 6.79, 36.69], [1.57, 3.43, 36.24], [3.15, 0.82, 36.14], [1.57, 11.17, 35.34], [3.15, 8.53, 35.25], [3.15, 5.08, 34.76], [1.57, 0.65, 34.24], [3.15, 10.34, 34.33], [1.57, 3.86, 34.27], [1.57, 7.11, 34.32], [3.15, 2.59, 33.85], [3.15, 12.1, 33.29], [1.57, 9.52, 33.34], [3.15, 6.8, 32.57], [1.57, 4.3, 32.25], [1.57, 0.96, 31.51], [3.15, 9.38, 31.52], [1.57, 6.23, 31.42], [3.15, 12.44, 31.13], [3.15, 2.83, 31.53], [1.57, 11.23, 30.93], [1.57, 8.02, 30.81], [3.15, 5.73, 30.24]], "largest_force_eV_per_A": 0.017}, "notes_on_the_results": {"warnings": ["The slab of PtO₂ carries a field, by which its levels are put 0.20 eV higher at the interface than in its middle. The values are less sure for that.", "Alone, the slab of PtO₂ has states deep in its gap, as a face that isn't fully reconstructed does. Its bare levels, the dipole and the work may therefore be far from a real surface's, and so may the line-up where the crystals hardly bond.", "The slab of CaPtO₃ carries a field, by which its levels are put 0.49 eV higher at the interface than in its middle. The values are less sure for that.", "Alone, the slab of CaPtO₃ has states deep in its gap, as a face that isn't fully reconstructed does. Its bare levels, the dipole and the work may therefore be far from a real surface's, and so may the line-up where the crystals hardly bond.", "The joined cell has next to no gap in r²SCAN, so the offsets depend on how the states there are filled."]}, "run_times": ["structure search with the learned potential PET-MAD and D3 (164 atoms): 493 s on 16 vCPUs (AMD EPYC).", "r²SCAN+rVV10 potentials and edges of a bulk crystal in our DFT code, 2 runs (6 to 10 atoms): 5 s each on 16 vCPUs (AMD EPYC).", "HSE06 band edges of a bulk crystal in our DFT code, 2 runs (6 to 10 atoms): 6 s each on 16 vCPUs (AMD EPYC).", "r²SCAN+rVV10 relaxation of a slab in our DFT code, 3 runs (80 to 164 atoms): 187 to 887 s each on 16 vCPUs (AMD EPYC, Intel Xeon).", "r²SCAN+rVV10 single point of a slab in our DFT code, 3 runs (80 to 164 atoms): 61 to 401 s each on 16 vCPUs (AMD EPYC, Intel Xeon)."]}